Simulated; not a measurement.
{"property": "local vibrational modes of a defect", "host": "hexagonal La₂O₃", "formula": "La2O3", "defect": "Al on a site of La paired with N on a site of O", "symbol": "Al_La–N_O", "charge": "+4", "space_group_of_the_host": "P-3m1", "series": ["Local modes of N on a site of O paired with another defect, in hexagonal La₂O₃", "Local modes of Al_La–N_O in hexagonal La₂O₃, by charge", "Local modes of Al_La–N_O(+4) across hosts"], "method": "Every value is calculated by DFT, and not measured, in the plane-wave PAW program VASP 6.6.1, and is in the meta-GGA r²SCAN unless it's under another method's name. The cell has 70 sites, on the lattice of r²SCAN in our DFT code, with one mean-value k-point, a cutoff of 500 eV and the PAW files Al, La_GW, N_GW_new and O_GW_new. Its charge has a uniform background, and its forces no correction for that. Each run began with a rough one in PBEsol, from neutral atoms, whose mismatch in charge can set off a BRMIX warning there. The form and spin that it starts from were the lowest at this charge in HSE06, in a search of many sites, shapes and spins in our DFT code, on an earlier build, in which this charge is stable for some Fermi levels. That leaves out states whose carrier spreads into the host's bands. Such a search misses a lower form in about 4% of cases. r²SCAN relaxed that start, and moved each light atom (N#1 and Al#2) by ±0.02 Å along three axes. The other force constants began as the perfect supercell's in r²SCAN, with guessed springs for new bonds. Those that a local mode needs were then calculated, by further moves along it, until at least 95% of it lay along calculated moves. That analysis is by our own code. To compare methods, the screened hybrid HSE06 and the GGAs PBEsol and RPBE were each set to relax the defect in that cell, and to move it there along the highest of those modes, up to three (only the highest of a degenerate set), allowing for a small change in their shape. All keep that one lattice. Each method's own would change its values. There is no dispersion term, spin–orbit coupling, temperature or zero-point expansion of the lattice.", "lab_check": "For modes of heavier atoms, r²SCAN passed a check against 45 measured lines in semiconductors, with none in an oxide. It found no mode for one. Its harmonic values of the rest were 2.0% off on average and 9% at worst, and its changes between defects in one host were 8% off, with the right sign in 269 of the 270 that were over 3%. HSE06 was about 2% off, and PBEsol and RPBE 3 to 4% too low. Over both H and heavier atoms, 45 isotope shifts were 4.6% off. Most of the measured lines were read in abstracts, reviews and tables, and no mode in a gap of the host's bands was among them.", "known_error": "In 95 defects in oxides, nitrides and other crystals with wide gaps, a cell of about twice this size changed local modes by 0.5% on average and 2.6% at most, but for one that relaxed otherwise. A 2×2×2 k-mesh changed those of about 120 defects by 0.2% on average and 3% at most. Harder PAW files at 950 eV changed 115 defects' modes by 0.5% on average and 7% at most. Moving every atom changed three defects' by at most 0.2%. A mode near a band's edge can count as local in one cell and not in another, and one can be missed if it's weakly localised, above all in a gap, or if it lies mostly on a displaced neighbour. Under 1,000 cm⁻¹ HSE06's values, which come from its forces, are now and then rough. ", "definitions": "A local mode here lies outside the perfect crystal's phonon bands (over 1% above their top, or in a gap and 2.5% clear of them), and has at least 30% of its kinetic energy on the light atoms and their neighbours. The defect's other atoms may have modes of their own, which are given apart, and only where they were calculated and lie over 2% above the bands. The point group is that of the atoms within about 3 Å of the defect, to 0.05 Å. Modes that it makes degenerate are given as one, at their mean, since the cell's shape and its k-points can split them, and can lower the point group too. Wavenumbers are harmonic unless they're called anharmonic, and are for each element's commonest isotope. Whether a mode shows in infrared absorption or Raman scattering isn't calculated. A light atom's force constants and own wavenumbers are with every other atom held, along its three principal axes, and aren't lines of a spectrum. Its quartiles are those of the wavenumbers among which its kinetic energy along that axis is shared once all atoms move. Inside the host's bands these are rough, since they rest mostly on the perfect crystal's force constants, and are no sharp lines. A small v is a vacancy.", "structure_in_r²SCAN": {"shape": "One N lies between the sites, with 2 O at 1.34 to 1.37 Å, 1 Al at 1.93 Å and 2 La at 2.97 to 3.11 Å. One Al lies 0.91 Å from a 7-fold site of La, with 3 O at 1.75 to 1.77 Å, 1 N at 1.93 Å and 1 La at 3.23 Å. A 4-fold site of O is empty, 3.11 Å from the N and 2.60 Å from the Al. Those two atoms are 1.93 Å apart.", "point_group": "C1", "atoms_Å": {"N#1": "0.000 0.000 0.000", "Al#2": "0.422 1.819 -0.485", "O#3": "0.316 -0.964 -0.870", "O#4": "-1.134 -0.251 0.727", "O#5": "1.972 1.913 -1.288", "O#6": "-1.109 2.056 -1.338", "O#7": "0.450 2.965 0.865", "La#8": "0.601 -1.382 2.554", "La#9": "-1.565 -2.646 -0.473", "La#10": "-1.577 4.356 -0.527"}, "largest_force_left_eV/Å": 0.008}, "electrons_in_r²SCAN": {"net_spin_μB": 1, "moments_in_the_atoms'_spheres_μB": {"N#1": 0.47, "O#3": 0.16, "O#4": 0.12}, "least_gap_within_one_spin_at_the_k_point_eV": 2.7, "energies_of_other_net_spins_above_it_unrelaxed_eV": {"3 μB": 4.09}}, "top_of_the_host's_phonon_bands_in_r²SCAN": "552 cm⁻¹, from the force constants of a perfect cell of 120 sites. Those lack the long-range field of the longest longitudinal optical waves, which may lie higher, or in a gap. Without that field a gap among the optical bands can also close, and a mode in it then isn't listed.", "local_modes": [{"r²SCAN_wavenumber_cm⁻¹": 1179, "degeneracy": 1, "lies": "114% above the host's phonon bands", "shares_of_its_kinetic_energy": {"N#1": 0.64, "O#3": 0.24, "O#4": 0.1}, "moves_for_a_longest_of_1": {"N#1": "0.34 0.92 0.17", "Al#2": "-0.02 -0.10 0.03", "O#3": "0.03 -0.48 -0.32", "O#4": "-0.31 -0.18 0.13"}, "changes_of_bonds_with_those_moves": {"N#1–O#3": 1.26, "N#1–O#4": 0.72, "N#1–Al#2": -1.01, "N#1–La#8": 0.21, "N#1–La#9": 0.99}, "direction_of_N#1's_move": "80° from the c axis", "isotopes_in_r²SCAN": [{"change": "¹⁵N in place of ¹⁴N at N#1", "wavenumber_cm⁻¹": 1154, "shift_cm⁻¹": -25.2}, {"change": "¹⁸O in place of ¹⁶O at O#3", "wavenumber_cm⁻¹": 1164, "shift_cm⁻¹": -15.4}], "by_method_cm⁻¹": {"r²SCAN": 1179, "HSE06": 1249, "PBEsol": 1161, "RPBE": 1135}, "methods'_range_as_%_of_their_mean": 9.6}, {"r²SCAN_wavenumber_cm⁻¹": 933, "degeneracy": 1, "lies": "69% above the host's phonon bands", "motion": "N#1 moves to and fro between O#3 and O#4, lengthening one distance as it shortens the other: an asymmetric stretch.", "shares_of_its_kinetic_energy": {"N#1": 0.62, "O#4": 0.21, "O#3": 0.15}, "moves_for_a_longest_of_1": {"N#1": "0.73 -0.10 -0.68", "Al#2": "0.02 -0.06 -0.01", "O#3": "-0.18 0.29 0.32", "O#4": "-0.46 -0.15 0.25"}, "changes_of_bonds_with_those_moves": {"N#1–O#3": -1.15, "N#1–O#4": 1.49, "N#1–Al#2": -0.29, "N#1–La#8": 0.39, "N#1–La#9": 0.18}, "direction_of_N#1's_move": "47° from the c axis", "isotopes_in_r²SCAN": [{"change": "¹⁵N in place of ¹⁴N at N#1", "wavenumber_cm⁻¹": 913, "shift_cm⁻¹": -19.4}], "by_method_cm⁻¹": {"r²SCAN": 933, "HSE06": 1045, "PBEsol": 949, "RPBE": 902}, "methods'_range_as_%_of_their_mean": 15.0}, {"r²SCAN_wavenumber_cm⁻¹": 769, "degeneracy": 1, "lies": "39% above the host's phonon bands", "motion": "It mainly stretches O#5–Al#2.", "shares_of_its_kinetic_energy": {"Al#2": 0.44, "O#5": 0.42, "O#6": 0.11}, "moves_for_a_longest_of_1": {"N#1": "0.01 0.02 -0.07", "Al#2": "-0.77 -0.01 0.16", "O#3": "-0.04 0.06 0.07", "O#4": "0.04 -0.01 -0.04", "O#5": "0.86 0.05 -0.51", "O#6": "0.42 -0.09 0.26"}, "changes_of_bonds_with_those_moves": {"N#1–O#3": -0.12, "N#1–Al#2": -0.25, "Al#2–O#5": 1.75, "Al#2–O#6": -1.09, "Al#2–O#7": -0.14, "Al#2–La#10": -0.48}, "direction_of_Al#2's_move": "78° from the c axis", "isotopes_in_r²SCAN": [{"change": "¹⁸O in place of ¹⁶O at O#5", "wavenumber_cm⁻¹": 753, "shift_cm⁻¹": -16.0}], "by_method_cm⁻¹": {"r²SCAN": 769, "HSE06": 762, "PBEsol": 728, "RPBE": 744}, "methods'_range_as_%_of_their_mean": 5.4}, {"r²SCAN_wavenumber_cm⁻¹": 705, "degeneracy": 1, "lies": "28% above the host's phonon bands", "shares_of_its_kinetic_energy": {"Al#2": 0.41, "O#7": 0.25, "O#6": 0.22, "O#5": 0.07}, "moves_for_a_longest_of_1": {"N#1": "-0.08 0.15 -0.01", "Al#2": "-0.21 -0.43 -0.86", "O#3": "-0.08 0.07 0.10", "O#4": "0.15 -0.01 -0.12", "O#5": "-0.41 0.01 0.31", "O#6": "0.73 -0.12 0.58", "O#7": "0.02 0.60 0.80"}, "changes_of_bonds_with_those_moves": {"N#1–O#4": -0.22, "N#1–Al#2": -0.36, "Al#2–O#5": -0.69, "Al#2–O#6": -1.47, "Al#2–O#7": 1.93, "Al#2–La#10": 0.2}, "direction_of_Al#2's_move": "29° from the c axis"}, {"r²SCAN_wavenumber_cm⁻¹": 680, "degeneracy": 1, "lies": "23% above the host's phonon bands", "shares_of_its_kinetic_energy": {"O#6": 0.35, "O#7": 0.31, "O#5": 0.15, "Al#2": 0.13, "O#4": 0.02}, "moves_for_a_longest_of_1": {"N#1": "-0.02 0.03 0.07", "Al#2": "0.12 -0.45 0.01", "O#3": "-0.14 0.04 0.13", "O#4": "0.16 -0.06 -0.17", "O#5": "0.55 0.06 -0.36", "O#6": "-0.80 0.18 -0.57", "O#7": "0.00 0.59 0.74"}, "changes_of_bonds_with_those_moves": {"N#1–O#4": -0.26, "N#1–Al#2": -0.4, "Al#2–O#5": 0.58, "Al#2–O#6": 1.16, "Al#2–O#7": 1.23, "Al#2–La#10": 0.42}}, {"r²SCAN_wavenumber_cm⁻¹": 655, "degeneracy": 1, "lies": "19% above the host's phonon bands", "shares_of_its_kinetic_energy": {"O#4": 0.42, "O#3": 0.36, "N#1": 0.12, "O#7": 0.05, "Al#2": 0.02}, "moves_for_a_longest_of_1": {"N#1": "-0.11 -0.55 0.01", "Al#2": "-0.02 0.09 -0.16", "O#3": "0.69 -0.18 -0.60", "O#4": "-0.58 0.40 0.71", "O#5": "0.17 -0.01 -0.10", "O#6": "-0.06 0.00 -0.02", "O#7": "-0.01 0.18 0.29"}, "changes_of_bonds_with_those_moves": {"N#1–O#3": 0.31, "N#1–O#4": 0.59, "N#1–Al#2": 0.67, "N#1–La#8": -0.24, "N#1–La#9": -0.52, "Al#2–O#5": 0.14, "Al#2–O#7": 0.4}, "isotopes_in_r²SCAN": [{"change": "¹⁵N in place of ¹⁴N at N#1", "wavenumber_cm⁻¹": 652, "shift_cm⁻¹": -2.7}]}], "light_atoms_in_r²SCAN": [{"atom": "N#1", "neighbours_Å": {"O#3": 1.337, "O#4": 1.37, "Al#2": 1.929, "La#8": 2.965, "La#9": 3.111}, "principal_axes": [{"axis": "0.37 0.92 0.12", "force_constant_eV/Å²": 49.3, "own_wavenumber_cm⁻¹": 979, "quartiles_cm⁻¹": [660, 1180, 1180]}, {"axis": "0.70 -0.19 -0.69", "force_constant_eV/Å²": 28.5, "own_wavenumber_cm⁻¹": 744, "quartiles_cm⁻¹": [190, 930, 930]}, {"axis": "0.61 -0.33 0.72", "force_constant_eV/Å²": 6.49, "own_wavenumber_cm⁻¹": 355, "quartiles_cm⁻¹": [280, 330, 440]}]}, {"atom": "Al#2", "neighbours_Å": {"O#5": 1.748, "O#6": 1.769, "O#7": 1.772, "N#1": 1.929, "La#10": 3.23}, "principal_axes": [{"axis": "-0.98 -0.09 0.17", "force_constant_eV/Å²": 32.3, "own_wavenumber_cm⁻¹": 570, "quartiles_cm⁻¹": [300, 450, 770]}, {"axis": "0.06 0.70 0.71", "force_constant_eV/Å²": 26.6, "own_wavenumber_cm⁻¹": 518, "quartiles_cm⁻¹": [240, 440, 700]}, {"axis": "-0.18 0.71 -0.68", "force_constant_eV/Å²": 19.9, "own_wavenumber_cm⁻¹": 447, "quartiles_cm⁻¹": [250, 440, 500]}]}], "bonds_by_method_Å": {"mean from N#1 to O#3 and O#4": {"r²SCAN": 1.353, "HSE06": 1.335, "PBEsol": 1.35, "RPBE": 1.365}, "mean from Al#2 to O#5, O#6 and O#7": {"r²SCAN": 1.763, "HSE06": 1.763, "PBEsol": 1.78, "RPBE": 1.777}}, "host_crystal": {"primitive_cell_Å": ["3.9352 0.0000 0.0000", "-1.9676 3.4080 0.0000", "0.0000 0.0000 6.1270"], "supercell_matrices": {"70 sites": [[2, -1, 0], [-1, -3, -1], [1, 3, -1]]}}, "run_times": ["r²SCAN relaxation, force constants and local modes, in VASP, in the small cell (70 atoms): 16,141 s on 16 vCPUs (AMD EPYC).", "HSE06 relaxation and displacements, in VASP, in the small cell (70 atoms): 18,342 s on 32 vCPUs (AMD EPYC).", "PBEsol relaxation and displacements, in VASP, in the small cell (70 atoms): 4,618 s on 16 vCPUs (Intel Xeon).", "RPBE relaxation and displacements, in VASP, in the small cell (70 atoms): 3,708 s on 16 vCPUs (Intel Xeon).", "r²SCAN single point at another spin, in VASP, in the small cell (70 atoms): 745 s on 16 vCPUs (Intel Xeon)."]}